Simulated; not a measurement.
{"material": "P-3m1 CaCd₂P₂(0001) on Pnma Sb₂S₃(100)", "family": "junctions of semiconductors and insulators", "design": {"substrate": "Sb2S3", "film": "CaCd2P2", "fit": 1}, "method": "One abrupt interface between two stoichiometric slabs in vacuum, at 0 K, with the film strained to the substrate. Indices are on the axes of each space group's standard setting. Each crystal was relaxed beforehand in r²SCAN+rVV10 in VASP. The learned potential PET-MAD ranked its faces and endings, and with D3 chose the arrangement, and but for magnetic metals and some other magnets set the film's thinning and inner displacements and each slab's far face, which DFT holds as they are. r²SCAN+rVV10 in our DFT code (PAW, 480 eV, dipole correction) relaxed up to 6 Å on each side of the interface, and the same atoms of each slab alone, for up to three pairs of endings. The values are those of the pair with the highest work of separation less the cost of its two cuts, which is the potential's less what the bare slabs gain in DFT. Band edges are those of the unstrained bulk crystals in HSE06, plus any spin–orbit shift from r²SCAN in VASP, lined up by the atoms' potentials in each slab's middle, and followed to the interface along any field there.", "check_against_measurements": {"summary": "The valence offsets were compared with published measurements on 103 pairs, whatever face was measured, and the conduction offsets on 40, many of them derived from measured gaps. They were 0.91 and 0.93 eV off (root mean square). Half of the valence offsets were within 0.38 eV, but 19 missed by over 1 eV, and the worst by 3.9 eV. Sorted afterwards, those with a face that is said to be made neutral by a partly filled plane, or with a warning of a field, did no better than predicting no change, and those with a gap of over 6 eV were about 1.2 eV off. The work and the dipole are unchecked. About a fifth of the library was added after this comparison: most of its magnets, ordered alloys and semimetals, every crystal of over 24 atoms, and those with Pr, Nd or a noble gas.", "properties": {"valence offset": {"bar": "missed, with a mean error in a change of 0.92 eV, against a bar of 0.35 and 1.76 for predicting no change", "least_change_taken_as_resolved": "0.95 eV"}, "conduction offset": {"bar": "missed, with a mean error in a change of 0.70 eV, against a bar of 0.35 and 1.42 for predicting no change", "least_change_taken_as_resolved": "0.95 eV"}}}, "warnings": ["Nothing tests how far the two crystals would react in time, or whether this interface could be grown. Other faces, endings or oxygen contents can give very different values."], "substrate": {"formula": "Sb2S3", "space_group": "Pnma", "lattice_lengths_A": [11.443, 3.839, 11.22], "face": "(100)", "cells_in_the_ending": 1, "outer_planes_before_relaxing": "S, SbS at 0.8 Å, SbS at 1.9 Å, SbS at 2.8 Å", "on_the_relaxed_bare_face": "each element's outermost atom lies at a depth of 0.0 Å for S and 0.7 Å for Sb", "hse06_gap_eV": 1.78, "r2scan_rvv10_gap_without_spin_orbit_coupling_eV": 1.47, "spin_orbit_coupling_included": true, "bare_ionisation_energy_eV": 5.78, "bare_electron_affinity_eV": 4.0}, "film": {"formula": "CaCd2P2", "space_group": "P-3m1", "lattice_lengths_A": [4.277, 4.277, 7.011], "face": "(0001)", "cells_in_the_ending": 1, "outer_planes_before_relaxing": "Cd, P at 0.9 Å, Ca at 2.5 Å", "on_the_relaxed_bare_face": "each element's outermost atom lies at a depth of 0.0 Å for Cd, 0.5 Å for P and 2.2 Å for Ca", "note": "The lattice lengths are the unstrained crystal's, and the bare levels the strained film's.", "hse06_gap_eV": 1.62, "r2scan_rvv10_gap_without_spin_orbit_coupling_eV": 1.33, "spin_orbit_coupling_included": true, "bare_ionisation_energy_eV": 4.71, "bare_electron_affinity_eV": 3.09}, "fit": "5 cells of CaCd₂P₂(0001) on 2 of Sb₂S₃(100), with [1-100] along [010], in 86.1 Å² and 180 atoms; the film is strained by +4.9% and +3.6% in the plane and −2.8% along its normal", "values": {"valence_offset_eV": 1.03, "conduction_offset_eV": 0.86, "work_of_separation_J_per_m2": 0.37, "shortest_distance_across_A": 2.67, "interface_dipole_eV": -0.05, "alignment": "staggered (type II), with the lower conduction edge in Sb₂S₃ and the higher valence edge in CaCd₂P₂"}, "standard_errors": {}, "definitions": {"valence_offset_eV": "The film's valence edge less the substrate's.", "conduction_offset_eV": "The film's conduction edge less the substrate's.", "work_of_separation_J_per_m2": "The energy to part the interface into two relaxed slabs, with the film still strained.", "shortest_distance_across_A": "The shortest distance between an atom of the substrate and one of the film.", "interface_dipole_eV": "How far joining raises the film's levels against the substrate's, from where a common vacuum level puts them."}, "search": ["the learned potential PET-MAD, with D3's dispersion, relaxed 32 placings, and has a work of separation of 0.42 J/m² for this one", "Sb₂S₃ ends, before relaxing and in one cell of its face, in S, SbS at 0.8 Å, SbS at 1.9 Å, SbS at 2.8 Å", "CaCd₂P₂ ends, before relaxing and in one cell of its face, in Cd, P at 0.9 Å, Ca at 2.5 Å"], "other_endings": [], "bonding": "shortest distance across 2.67 Å (Cd–S, the film's atom first); contacts within 1.17 times their covalent radii and 0.7 Å of both atoms' shortest: Cd–S 2.3 per nm² at 2.67–2.78 Å", "structure": {"cell_A": [[-7.678, 0.0, 0.0], [-3.839, -11.22, 0.0], [0.0, 0.0, 64.0]], "symbols": "S Sb S S Sb Sb S S Sb S S Sb S S Sb Sb S S Sb S S Sb S S Sb Sb S S Sb S S Sb S S Sb Sb S S Sb S S Sb S S Sb Sb S S Sb S S Sb S S Sb Sb S S Sb S S Sb S S Sb Sb S S Sb S S Sb S S Sb Sb S S Sb S Cd P Ca P Cd Cd P Ca P Cd Cd P Ca P Cd Cd P Ca P Cd Cd P Ca P Cd Cd P Ca P Cd Cd P Ca P Cd Cd P Ca P Cd Cd P Ca P Cd Cd P Ca P Cd Cd P Ca P Cd Cd P Ca P Cd Cd P Ca P Cd Cd P Ca P Cd Cd P Ca P Cd Cd P Ca P Cd Cd P Ca P Cd Cd P Ca P Cd Cd P Ca P Cd Cd P Ca P Cd", "substrate_atoms": 80, "positions_from_the_learned_potential_A": [[-6.73, -9.14, 7.48], [-4.81, -10.79, 8.17], [-4.81, -6.27, 8.22], [-6.72, -1.45, 9.3], [-6.73, -7.39, 9.41], [-4.8, -3.62, 10.16], [-4.8, -9.91, 10.44], [-6.72, -4.97, 11.19], [-6.73, -0.42, 11.53], [-4.8, -2.2, 12.21], [-6.72, -7.75, 13.21], [-4.8, -6.0, 13.86], [-4.8, -10.54, 14.14], [-6.72, -4.24, 14.99], [-6.72, -9.27, 15.23], [-4.8, -1.95, 15.89], [-4.8, -6.98, 16.13], [-6.72, -0.68, 16.98], [-6.72, -5.22, 17.25], [-4.8, -3.47, 17.9], [-6.72, -9.08, 18.93], [-4.8, -10.83, 19.59], [-4.8, -6.29, 19.86], [-6.72, -1.37, 20.71], [-6.72, -7.56, 20.95], [-4.8, -3.66, 21.61], [-4.8, -9.85, 21.85], [-6.72, -4.93, 22.7], [-6.72, -0.39, 22.97], [-4.8, -2.14, 23.62], [-6.73, -7.79, 24.63], [-4.8, -5.97, 25.29], [-4.78, -10.52, 25.66], [-6.71, -4.3, 26.34], [-6.74, -9.06, 26.74], [-4.81, -1.64, 27.26], [-4.83, -7.08, 27.52], [-6.77, -0.58, 28.56], [-6.75, -5.31, 28.58], [-4.8, -3.42, 29.22], [-10.57, -9.14, 7.48], [-8.65, -10.79, 8.17], [-8.65, -6.27, 8.22], [-2.88, -1.45, 9.3], [-2.89, -7.39, 9.41], [-8.64, -3.62, 10.16], [-8.64, -9.91, 10.44], [-2.88, -4.97, 11.19], [-2.89, -0.42, 11.53], [-0.97, -2.2, 12.21], [-2.88, -7.75, 13.21], [-8.64, -6.0, 13.86], [-8.64, -10.54, 14.14], [-2.88, -4.24, 14.99], [-10.56, -9.27, 15.23], [-0.96, -1.95, 15.89], [-8.64, -6.98, 16.13], [-2.88, -0.68, 16.98], [-2.88, -5.22, 17.25], [-8.64, -3.47, 17.9], [-10.56, -9.08, 18.93], [-8.64, -10.83, 19.59], [-8.64, -6.29, 19.86], [-2.88, -1.37, 20.71], [-2.88, -7.56, 20.95], [-8.64, -3.66, 21.61], [-8.64, -9.85, 21.85], [-2.88, -4.93, 22.7], [-2.88, -0.39, 22.97], [-0.96, -2.14, 23.62], [-2.87, -7.8, 24.66], [-8.66, -5.96, 25.28], [-8.65, -10.52, 25.68], [-2.9, -4.32, 26.4], [-10.54, -9.18, 26.72], [-0.95, -1.51, 27.16], [-8.61, -7.03, 27.56], [-2.86, -0.63, 28.51], [-2.91, -5.07, 28.77], [-8.63, -3.57, 29.23], [-6.82, -6.78, 56.52], [-8.09, -4.54, 56.06], [-5.54, -4.54, 54.31], [-6.82, -6.79, 52.7], [-8.1, -4.54, 51.91], [-6.83, -6.79, 49.98], [-8.1, -4.54, 49.18], [-5.54, -4.54, 47.54], [-6.82, -6.79, 45.9], [-8.1, -4.54, 45.09], [-6.83, -6.79, 43.17], [-8.1, -4.54, 42.36], [-5.54, -4.54, 40.72], [-6.82, -6.79, 39.09], [-8.1, -4.54, 38.28], [-6.83, -6.79, 36.35], [-8.1, -4.55, 35.59], [-5.56, -4.52, 33.93], [-6.86, -6.77, 32.09], [-8.14, -4.43, 31.72], [-10.65, -9.03, 56.52], [-4.25, -6.78, 56.06], [-9.38, -6.78, 54.31], [-10.66, -9.03, 52.7], [-4.26, -6.79, 51.91], [-10.67, -9.03, 49.98], [-4.26, -6.78, 49.18], [-9.38, -6.79, 47.54], [-10.66, -9.03, 45.9], [-4.26, -6.79, 45.09], [-10.67, -9.03, 43.17], [-4.26, -6.78, 42.36], [-9.38, -6.79, 40.72], [-10.66, -9.03, 39.09], [-4.26, -6.79, 38.28], [-10.67, -9.03, 36.35], [-4.27, -6.8, 35.57], [-9.37, -6.76, 33.91], [-10.68, -9.05, 32.16], [-4.28, -6.82, 31.72], [-6.82, -2.29, 56.52], [-0.41, -0.05, 56.06], [-5.54, -0.05, 54.31], [-6.82, -2.3, 52.7], [-0.42, -0.05, 51.91], [-6.83, -2.3, 49.98], [-0.42, -0.05, 49.18], [-5.54, -0.06, 47.54], [-6.82, -2.3, 45.9], [-0.42, -0.05, 45.09], [-6.83, -2.3, 43.17], [-0.42, -0.05, 42.36], [-5.54, -0.06, 40.72], [-6.82, -2.3, 39.09], [-0.42, -0.05, 38.28], [-6.83, -2.3, 36.35], [-0.42, -0.05, 35.59], [-5.54, -0.08, 33.93], [-6.83, -2.26, 32.44], [-0.41, -0.11, 31.59], [-2.98, -0.05, 56.52], [-8.09, -9.03, 56.06], [-5.54, -9.03, 54.31], [-2.98, -0.05, 52.7], [-8.1, -9.03, 51.91], [-2.99, -0.06, 49.98], [-8.1, -9.03, 49.18], [-5.54, -9.03, 47.54], [-2.99, -0.05, 45.9], [-8.1, -9.03, 45.09], [-2.99, -0.06, 43.17], [-8.1, -9.03, 42.36], [-5.54, -9.03, 40.72], [-2.99, -0.05, 39.09], [-8.1, -9.03, 38.28], [-2.99, -0.06, 36.35], [-8.1, -9.03, 35.56], [-5.54, -9.08, 33.91], [-2.99, -0.06, 32.23], [-8.12, -9.05, 31.67], [-2.98, -4.54, 56.52], [-4.25, -2.3, 56.06], [-1.7, -2.3, 54.31], [-2.98, -4.54, 52.7], [-4.26, -2.3, 51.91], [-2.99, -4.54, 49.98], [-4.26, -2.3, 49.18], [-1.7, -2.3, 47.54], [-2.99, -4.54, 45.9], [-4.26, -2.3, 45.09], [-2.99, -4.54, 43.17], [-4.26, -2.3, 42.36], [-1.7, -2.3, 40.72], [-2.99, -4.54, 39.09], [-4.26, -2.3, 38.28], [-2.99, -4.54, 36.35], [-4.26, -2.3, 35.6], [-1.73, -2.27, 33.94], [-3.03, -4.59, 32.35], [-4.3, -2.3, 31.6]], "relaxed_positions_A": [[-6.73, -9.14, 7.48], [-4.81, -10.79, 8.17], [-4.81, -6.27, 8.22], [-6.72, -1.45, 9.3], [-6.73, -7.39, 9.41], [-4.8, -3.62, 10.16], [-4.8, -9.91, 10.44], [-6.72, -4.97, 11.19], [-6.73, -0.42, 11.53], [-4.8, -2.2, 12.21], [-6.72, -7.75, 13.21], [-4.8, -6.0, 13.86], [-4.8, -10.54, 14.14], [-6.72, -4.24, 14.99], [-6.72, -9.27, 15.23], [-4.8, -1.95, 15.89], [-4.8, -6.98, 16.13], [-6.72, -0.68, 16.98], [-6.72, -5.22, 17.25], [-4.8, -3.47, 17.9], [-6.72, -9.08, 18.93], [-4.8, -10.83, 19.59], [-4.8, -6.29, 19.86], [-6.72, -1.37, 20.71], [-6.72, -7.56, 20.95], [-4.8, -3.66, 21.61], [-4.8, -9.85, 21.85], [-6.72, -4.93, 22.7], [-6.72, -0.39, 22.97], [-4.8, -2.14, 23.62], [-6.76, -7.74, 24.64], [-4.78, -5.87, 25.38], [-4.82, -10.53, 25.6], [-6.74, -4.26, 26.4], [-6.75, -9.15, 26.67], [-4.83, -1.78, 27.28], [-4.87, -7.03, 27.58], [-6.79, -0.62, 28.52], [-6.79, -5.4, 28.59], [-4.85, -3.38, 29.3], [-10.57, -9.14, 7.48], [-8.65, -10.79, 8.17], [-8.65, -6.27, 8.22], [-2.88, -1.45, 9.3], [-2.89, -7.39, 9.41], [-8.64, -3.62, 10.16], [-8.64, -9.91, 10.44], [-2.88, -4.97, 11.19], [-2.89, -0.42, 11.53], [-0.97, -2.2, 12.21], [-2.88, -7.75, 13.21], [-8.64, -6.0, 13.86], [-8.64, -10.54, 14.14], [-2.88, -4.24, 14.99], [-10.56, -9.27, 15.23], [-0.96, -1.95, 15.89], [-8.64, -6.98, 16.13], [-2.88, -0.68, 16.98], [-2.88, -5.22, 17.25], [-8.64, -3.47, 17.9], [-10.56, -9.08, 18.93], [-8.64, -10.83, 19.59], [-8.64, -6.29, 19.86], [-2.88, -1.37, 20.71], [-2.88, -7.56, 20.95], [-8.64, -3.66, 21.61], [-8.64, -9.85, 21.85], [-2.88, -4.93, 22.7], [-2.88, -0.39, 22.97], [-0.96, -2.14, 23.62], [-2.9, -7.74, 24.71], [-8.66, -5.99, 25.32], [-8.69, -10.54, 25.62], [-2.93, -4.24, 26.48], [-10.58, -9.27, 26.69], [-1.0, -1.73, 27.27], [-8.64, -7.0, 27.6], [-2.91, -0.63, 28.46], [-2.93, -4.98, 28.93], [-8.67, -3.45, 29.29], [-6.78, -6.78, 56.5], [-8.06, -4.53, 56.05], [-5.51, -4.53, 54.3], [-6.79, -6.78, 52.68], [-8.07, -4.53, 51.89], [-6.8, -6.78, 49.97], [-8.07, -4.53, 49.16], [-5.51, -4.54, 47.52], [-6.79, -6.78, 45.89], [-8.07, -4.53, 45.08], [-6.8, -6.78, 43.15], [-8.07, -4.53, 42.35], [-5.51, -4.54, 40.71], [-6.79, -6.78, 39.07], [-8.07, -4.53, 38.26], [-6.8, -6.78, 36.34], [-8.07, -4.55, 35.53], [-5.49, -4.5, 33.93], [-6.83, -6.78, 32.02], [-8.05, -4.45, 31.8], [-10.62, -9.02, 56.5], [-4.22, -6.78, 56.05], [-9.35, -6.78, 54.3], [-10.63, -9.02, 52.68], [-4.23, -6.78, 51.89], [-10.64, -9.02, 49.97], [-4.23, -6.78, 49.16], [-9.35, -6.78, 47.52], [-10.63, -9.02, 45.89], [-4.23, -6.78, 45.08], [-10.64, -9.02, 43.15], [-4.23, -6.78, 42.35], [-9.35, -6.78, 40.71], [-10.63, -9.02, 39.07], [-4.23, -6.78, 38.26], [-10.64, -9.02, 36.34], [-4.23, -6.79, 35.52], [-9.36, -6.8, 33.89], [-10.64, -9.06, 32.1], [-4.25, -6.85, 31.7], [-6.78, -2.29, 56.5], [-0.38, -0.04, 56.05], [-5.51, -0.04, 54.3], [-6.79, -2.29, 52.68], [-0.39, -0.05, 51.89], [-6.8, -2.29, 49.97], [-0.39, -0.05, 49.16], [-5.51, -0.05, 47.52], [-6.79, -2.29, 45.89], [-0.39, -0.05, 45.08], [-6.8, -2.29, 43.15], [-0.39, -0.05, 42.35], [-5.51, -0.05, 40.71], [-6.79, -2.29, 39.07], [-0.39, -0.05, 38.26], [-6.8, -2.29, 36.34], [-0.39, -0.04, 35.56], [-5.52, -0.05, 33.92], [-6.8, -2.25, 32.45], [-0.36, -0.12, 31.54], [-2.95, -0.04, 56.5], [-8.06, -9.02, 56.05], [-5.51, -9.02, 54.3], [-2.95, -0.05, 52.68], [-8.07, -9.02, 51.89], [-2.96, -0.05, 49.97], [-8.07, -9.02, 49.16], [-5.51, -9.02, 47.52], [-2.96, -0.05, 45.89], [-8.07, -9.02, 45.08], [-2.96, -0.05, 43.15], [-8.07, -9.02, 42.35], [-5.51, -9.02, 40.71], [-2.96, -0.05, 39.07], [-8.07, -9.02, 38.26], [-2.96, -0.05, 36.34], [-8.07, -9.02, 35.52], [-5.51, -9.09, 33.89], [-2.94, -0.04, 32.2], [-8.08, -9.06, 31.62], [-2.95, -4.53, 56.5], [-4.22, -2.29, 56.05], [-1.67, -2.29, 54.3], [-2.95, -4.53, 52.68], [-4.23, -2.29, 51.89], [-2.96, -4.54, 49.97], [-4.23, -2.29, 49.16], [-1.67, -2.29, 47.52], [-2.96, -4.53, 45.89], [-4.23, -2.29, 45.08], [-2.96, -4.54, 43.15], [-4.23, -2.29, 42.35], [-1.67, -2.29, 40.71], [-2.96, -4.53, 39.07], [-4.23, -2.29, 38.26], [-2.96, -4.54, 36.34], [-4.22, -2.29, 35.55], [-1.68, -2.23, 33.93], [-2.98, -4.59, 32.22], [-4.26, -2.24, 31.64]], "largest_force_eV_per_A": 0.026}, "notes_on_the_results": {"warnings": ["In the slab of CaCd₂P₂, the elements' potentials have shifted from the bulk's by amounts that differ by 0.31 eV, and their mean places its edges."]}, "run_times": ["structure search with the learned potential PET-MAD and D3 (180 atoms): 328 s on 16 vCPUs (AMD EPYC).", "r²SCAN+rVV10 potentials and edges of a bulk crystal in our DFT code, 2 runs (5 to 20 atoms): 6 s each on 16 vCPUs (AMD EPYC).", "HSE06 band edges of a bulk crystal in our DFT code, 2 runs (5 to 20 atoms): 10 to 18 s each on 16 vCPUs (AMD EPYC).", "r²SCAN+rVV10 relaxation of a slab in our DFT code, 3 runs (80 to 180 atoms): 67 to 1,027 s each on 16 vCPUs (AMD EPYC, Intel Xeon).", "r²SCAN+rVV10 single point of a slab in our DFT code, 3 runs (80 to 180 atoms): 78 to 296 s each on 16 vCPUs (AMD EPYC, Intel Xeon)."]}